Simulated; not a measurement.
{"formula": "V6MnIn", "space_group": "Pm-3", "property": "plasma frequency and Fermi velocity", "method": {"name": "r²SCAN", "program": "The DFT code and BoltzTraP2 26.3.1", "known_error": "In our tests on 28 metals, its plasma frequencies missed the measured ones by 13% in the median and were mostly too high, most of all in the magnets Fe and FeSn, at 1.7 and 2.6 times the measured."}, "notes": ["BoltzTraP2 interpolated the bands from 680 irreducible k-points. The sums over the Fermi surface are at 300 K, without spin–orbit coupling. The plasma frequency is Drude's, unscreened. All electrons are taken to have one mean free path λ, which isn't calculated. Correlations that make electrons heavier are left out.", "These are the figures of the magnetic order that is given, and can change much with that order.", "The remaining notes are on the crystal's structure and ground state.", "r²SCAN can give a metal moments that are too large, or that the real one lacks, and can choose the wrong order."], "values": {"plasma_frequency_eV": 2.78, "rms_fermi_velocity_1e5_m_per_s": 2.67, "resistivity_times_mean_free_path_1e-16_ohm_m2": 18.3, "spin_polarisation_of_current_percent": -11}, "structure": {"cell": {"a": 4.833}, "sites": [["V", "6f", 0.2363, 0, 0.5], ["Mn", "1a", 0, 0, 0], ["In", "1b", 0.5, 0.5, 0.5]], "relaxed_in": "r²SCAN", "starting_structure": "a guess, made by putting other elements into a known structure and scaling its cell"}, "ground_state": {"method": "r²SCAN", "program": "dft", "energy_above_hull_meV_per_atom": 95, "magnetic_order": "ferrimagnetic"}, "notes_on_the_results": {"notes": ["The mean plasma frequency is 1.86 eV for the majority spin and 2.07 eV for the minority spin, which add in squares. In these sums the two spins have 0.30 and 0.29 states per eV and atom, with root-mean-square velocities of 2.50 and 2.82 × 10⁵ m/s. With one relaxation time, the current's spin polarisation is 11%, in favour of the minority spin."]}, "run_times": {"this_property": ["r²SCAN single point with band energies (8 atoms, 864 k-points, bands at 48 k-points, spin-polarised): 18 s on 4 vCPUs (AMD EPYC).", "r²SCAN single point with band energies, 6 runs (8 atoms, 864 k-points, spin-polarised): from 13 s (bands at 121 k-points) to 22 s (bands at 320 k-points) on 16 vCPUs (AMD EPYC), summing to 1.8 min.", "BoltzTraP2, band interpolation and Boltzmann transport, 4 runs (8 atoms): from 8 s (16 bands, 48 irreducible k-points) to 15 s (18 bands, 680 irreducible k-points) on 4 vCPUs (AMD EPYC), summing to 39 s.", "Together these used 33 vCPU-minutes."]}}